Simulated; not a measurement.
{"formula": "Y3Al5", "space_group": "Pnma", "property": "Bader charges", "method": {"name": "r²SCAN, with Bader's analysis of the density", "program": "our DFT code", "known_error": "In our tests on over 100 crystals, our DFT code's and VASP's mean charges of an element differed by 0.01 e in the median, and by about 0.3 e at most, in perchlorates, where our DFT code's match a calculation with all the electrons."}, "notes": ["Sites are numbered by element in the order of the structure's list, and are given only where an element's atoms differ by 0.05 e or more.", "A Bader charge is not an oxidation state: in a salt it's usually smaller, and in an alloy it also counts how the atoms share the space.", "Our own script averages the atoms' charges, and gives any maximum of the density on a bond between two like atoms of a non-metal or metalloid to those atoms.", "Electrons between the atoms, as in an electride, count as an atom's unless the density has a maximum there."], "structure": {"cell": {"a": 11.582, "b": 9.901, "c": 6.16}, "sites": [["Y", "4c", 0.0712, 0.25, 0.1544], ["Y", "8d", 0.1466, 0.5081, 0.6101], ["Al", "4c", 0.0049, 0.25, 0.6388], ["Al", "4c", 0.2579, 0.25, 0.828], ["Al", "4c", 0.2986, 0.25, 0.4002], ["Al", "8d", 0.0906, 0.5554, 0.1211]], "relaxed_in": "r²SCAN", "starting_structure": "a guess, made by putting other elements into a known structure and scaling its cell"}, "values": {"mean_charges_e": {"Y": 1.46, "Al": -0.88}, "charges_of_unlike_sites_e": {"Al1": -1.05, "Al2": -0.79, "Al3": -0.95, "Al4": -0.79}, "mean_basin_volumes_Å3": {"Y": 17.3, "Al": 24.9}}, "ground_state": {"method": "r²SCAN", "program": "our DFT code", "energy_above_hull_meV_per_atom": 48, "magnetic_order": "none"}, "run_times": {"this_property": ["Our DFT code, r²SCAN single point with Bader charges (32 atoms, 144 k-points): 57 s on 16 vCPUs (Intel Xeon)."]}}